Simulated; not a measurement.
{"formula": "ZnIn3AsTe4", "space_group": "P1", "property": "surface energy and band edges", "of": {"face": "(0 0 1)", "terminations": ["Te, with In at 0.83 Å and Te at 1.32 Å beneath it as cut", "Te, with In at 0.77 Å beneath it as cut"]}, "method": {"name": "r²SCAN+rVV10 on a slab", "program": "dft"}, "notes": ["The cut breaks 4.7 In–Te (2.82 to 2.84 Å) bonds per nm², for the two new faces together.", "The slab's two sides differ, so its energy and stress are their means, and any pair of numbers is in the order of the terminations.", "The slab is bare and stoichiometric. A learned potential (PET-OMat) chose its cut.", "The values leave out spin–orbit coupling.", "The remaining notes are on the crystal's structure and ground state.", "Without spin–orbit coupling, a narrow gap in r²SCAN+rVV10 of a compound of Sb, Te, Hg or Tl can be too wide as well as too narrow.", "With spin–orbit coupling a gap in r²SCAN+rVV10 is usually too narrow, so it needn't be nearer the real one than the gap without."], "caution": "Some of these results are doubtful; see the notes after them.", "structure": {"cell": {"a": 6.144, "b": 7.514, "c": 7.537, "alpha": 80.52, "beta": 65.92, "gamma": 65.89}, "sites": [["Zn", "1a", 0, 0, 0], ["In", "1a", 0.2187, 0.3897, 0.1859], ["In", "1a", 0.6089, 0.192, 0.6133], ["In", "1a", 0.7928, 0.5871, 0.8097], ["As", "1a", 0.6764, 0.2766, 0.9063], ["Te", "1a", 0.085, 0.062, 0.2972], ["Te", "1a", 0.2682, 0.5254, 0.493], ["Te", "1a", 0.4283, 0.8893, 0.685], ["Te", "1a", 0.8185, 0.7157, 0.127]], "relaxed_in": "r²SCAN+rVV10", "starting_structure": "a guess, made by putting other elements into another crystal's structure, and relaxing or resizing it with learned potentials", "slab": {"atoms": 27, "thickness_A": 20.6, "surface_cell": {"a": 6.14, "b": 7.51, "gamma": 65.9}}}, "values": {"mean_surface_energy_J_per_m2": null, "ionisation_energy_eV": null, "electron_affinity_eV": null}, "ground_state": {"method": "r²SCAN+rVV10", "program": "dft", "energy_above_hull_meV_per_atom": 1, "magnetic_order": "none"}, "notes_on_the_results": {"notes": ["As cut, the slab has an electric field inside, from a polar cut or from charge that passes between its sides, and it wasn't relaxed. Another termination of this face needn't have one. Such a field tilts a slab's levels, and makes its energy depend on its thickness. So its figures are unreliable, and none is given as a value."], "on_the_method": {"known_error": "None applies, since it gives no value."}}, "run_times": {"this_property": ["The learned potential PET-OMat, first guess at the structure, which DFT may not use (9 atoms): 15 s on 4 vCPUs (AMD EPYC).", "The learned potential PET-OMat, screening and relaxations of candidate slabs, 6 runs (at most 128 atoms): from 43 s (1 face) to 4.3 min (18 faces) on 16 vCPUs, summing to 13 min.", "r²SCAN+rVV10 single point, 34 runs: from 17 s (18 atoms, 32 k-points) to 6.3 min (72 atoms, 32 k-points, cell with vacuum) on 16 vCPUs, summing to 55 min.", "r²SCAN+rVV10 single point, 6 runs (9 atoms): from 17 s (42 k-points) to 30 s (72 k-points) on 4 vCPUs (AMD EPYC), summing to 2.1 min.", "r²SCAN+rVV10 relaxation in a fixed cell, 4 runs (3 k-points, cell with vacuum): from 51 s (45 atoms, 6 steps) to 3.5 min (72 atoms, 5 steps) on 16 vCPUs (AMD EPYC), summing to 6.9 min.", "r²SCAN+rVV10 single point with band energies, 3 runs: from 10 s (9 atoms, 80 k-points, bands at 1 k-point) to 4.4 min (72 atoms, 6 k-points, bands at 17 k-points, cell with vacuum) on 16 vCPUs (AMD EPYC), summing to 6.7 min.", "r²SCAN+rVV10 single point with band energies (9 atoms, 36 k-points, bands at 1 k-point): 21 s on 4 vCPUs (AMD EPYC).", "HSE06 single point with band energies (9 atoms, 80 k-points, bands at 3 k-points): 30 s on 32 vCPUs (AMD EPYC).", "HSE06 single point, 2 runs (45 atoms, 2 k-points, cell with vacuum): 92 s to 3.0 min each on 16 vCPUs (AMD EPYC).", "Together these used 23 vCPU-hours.", "These runs were for 11 cuts of its faces together."]}}